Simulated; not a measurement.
{"property": "energy of a planar fault", "crystal": "BeO", "structure": "wurtzite", "fault": "slip by 1/3[-1 2 -1 0] on (1 0 -1 0)", "condition": "+3% of normal strain", "method": "r²SCAN, with plane waves and PAW, in a periodic cell.", "no_result": "Under this strain's 12.9 GPa of tension the crystal cleaved part of the way along the slip.", "run_times": ["r²SCAN relaxation of the perfect crystal, in the DFT code (4 atoms): 10 s on 8 vCPUs (AMD EPYC).", "a search of paths of slip on the learned potential PET-MAD (24 atoms): 47 s on 16 vCPUs (AMD EPYC).", "r²SCAN single points of the perfect crystal, in the DFT code (36 atoms): 86 s on 8 vCPUs (Intel Xeon).", "r²SCAN relaxations and single points along a slip, in the DFT code, 5 runs (36 atoms): 50 to 235 s each on 16 vCPUs (AMD EPYC, Intel Xeon, Intel Xeon 6975P-C)."]}